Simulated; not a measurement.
{"material": "P-3m1 Zr₅Te₆(11-20) on P2₁/m ZrS₃(001)", "family": "metals on semiconductors and insulators", "design": {"substrate": "ZrS3", "film": "Zr5Te6", "fit": 1}, "method": "One abrupt interface between two stoichiometric slabs in vacuum, at 0 K, with the film strained to the substrate. Indices are on the axes of each space group's standard setting. Each crystal was relaxed beforehand in r²SCAN+rVV10 in VASP. The learned potential PET-MAD ranked its faces and endings, and with D3 chose the arrangement, and but for magnetic metals and some other magnets set the film's thinning and inner displacements and each slab's far face, which DFT holds as they are. r²SCAN+rVV10 in our DFT code (PAW, 480 eV, dipole correction) relaxed up to 6 Å on each side of the interface, and the same atoms of each slab alone, for up to three pairs of endings. The values are those of the pair with the highest work of separation less the cost of its two cuts, which is the potential's less what the bare slabs gain in DFT. Band edges are those of the unstrained bulk crystals in HSE06, plus any spin–orbit shift from r²SCAN in VASP, lined up by the atoms' potentials in each slab's middle, and followed to the interface along any field there.", "check_against_measurements": {"summary": "The barriers were compared with published measurements on 249 pairs, whatever face was measured and with a pair's two barriers related by its measured gap, and were 0.45 eV off for electrons and 0.53 for holes (root mean square), with the largest misses on wide gaps. Their differences between two substrates under one metal beat predicting none, though for electrons only narrowly without the gaps of over 5 eV, but those between two metals on one substrate didn't: they were 0.44 eV off against 0.38, though 70% of those measured at 0.2 eV or more had the right sign. The works were compared with those of 62 pairs, mostly from liquid drops on ceramics or glass and then raised by 28% (the median by which the solid metals' calculated surface energies exceed their liquids' measured surface tensions), and were 0.76 J/m² too high on average, most of all on nitrides, SiC and diamond, and their differences were worse than predicting none (1.04 against 0.54 J/m²). The dipole is unchecked. Where two metals' barriers were calculated to differ by 0.65 eV or more, the measured difference was typically a third of that, so a ranking of metals is the calculation's, and may not hold in real contacts. The 25 electron barriers that were calculated at 0.6 eV or less, with 1.5 eV or more for holes, were 0.5 eV too low on average. About a fifth of the library was added after this comparison: most of its magnets, ordered alloys and semimetals, every crystal of over 24 atoms, and those with Pr, Nd or a noble gas. Eleven electron barriers with those metals, seven of them Cr's, were then 0.77 eV off, or 0.43 without Cr on BN, which was 2.2 eV too low. Three more were stopped unfinished.", "properties": {"electron barrier": {"bar": "missed, with an error in a change of substrate of 0.63 eV, against a bar of 0.40 and 1.31 for predicting no change", "least_change_taken_as_resolved": "0.65 eV"}, "hole barrier": {"bar": "missed, with an error in a change of substrate of 0.80 eV, against a bar of 0.40 and 1.71 for predicting no change", "least_change_taken_as_resolved": "0.8 eV"}}, "failed": {"a barrier's change between two metals on one substrate": "an error of 0.44 eV, against a bar of 0.40 and 0.38 for predicting no change", "work of separation": "an error in a change of 1.04 J/m², against a bar of 0.45 and 0.54 for predicting no change"}}, "known_limit": "Against measurements of liquid metals on crystals with a gap, this method's works of separation did worse than predicting no change. They are those of ideal, clean faces, and can be many times the measured ones, above all on diamond, SiC and nitrides.", "warnings": ["Only those faces of Zr₅Te₆ that have small cells were tried, so it may have one of lower energy.", "Nothing tests how far the two crystals would react in time, or whether this interface could be grown. Other faces, endings or oxygen contents can give very different values."], "caution": "Some of these results are doubtful; see the notes after them.", "substrate": {"formula": "ZrS3", "space_group": "P2_1/m", "lattice_lengths_A": [5.143, 3.637, 9.022], "face": "(001)", "cells_in_the_ending": 1, "outer_planes_before_relaxing": "S₂, Zr at 1.6 Å, S at 2.5 Å", "on_the_relaxed_bare_face": "each element's outermost atom lies at a depth of 0.0 Å for S and 1.6 Å for Zr", "hse06_gap_eV": 1.97, "r2scan_rvv10_gap_without_spin_orbit_coupling_eV": 1.43, "spin_orbit_coupling_included": true, "bare_ionisation_energy_eV": 6.61, "bare_electron_affinity_eV": 4.64}, "film": {"formula": "Zr5Te6", "space_group": "P-3m1", "lattice_lengths_A": [11.77, 11.77, 7.124], "face": "(11-20)", "cells_in_the_ending": 1, "outer_planes_before_relaxing": "Zr₃Te₄, Zr₂Te₂ at 0.4 Å, Zr at 0.8 Å, Zr₃ at 2.1 Å", "on_the_relaxed_bare_face": "each element's outermost atom lies at a depth of 0.0 Å for Te and 0.6 Å for Zr", "note": "The lattice lengths are the unstrained crystal's, and the bare levels the strained film's.", "bare_work_function_eV": 3.73}, "fit": "1 cell of Zr₅Te₆(11-20) on 8 of ZrS₃(001), with [0001] along [010], in 149.6 Å² and 258 atoms; the film is strained by +2.1% and +0.9% in the plane and −1.5% along its normal", "values": {"electron_barrier_eV": 0.17, "hole_barrier_eV": 1.79, "work_of_separation_J_per_m2": 1.39, "shortest_distance_across_A": 2.43, "interface_dipole_eV": -1.09}, "standard_errors": {"electron_barrier_eV": 0.2, "hole_barrier_eV": 0.2, "interface_dipole_eV": 0.2}, "definitions": {"electron_barrier_eV": "The substrate's conduction edge less the Fermi level.", "hole_barrier_eV": "The Fermi level less the substrate's valence edge.", "work_of_separation_J_per_m2": "The energy to part the interface into two relaxed slabs, with the film still strained.", "shortest_distance_across_A": "The shortest distance between an atom of the substrate and one of the film.", "interface_dipole_eV": "How far joining raises the film's levels against the substrate's, from where a common vacuum level puts them.", "standard_errors": "Rough allowances for tied endings, a field in a slab, charge in r²SCAN's bands or a semimetal's gap on the k-mesh. They aren't statistical, and leave out the method's own error."}, "search": ["the learned potential PET-MAD, with D3's dispersion, relaxed 32 placings of 2 pairs of endings, and has a work of separation of 1.30 J/m² for this one", "ZrS₃ ends, before relaxing and in one cell of its face, in S₂, Zr at 1.6 Å, S at 2.5 Å", "Zr₅Te₆ ends, before relaxing and in one cell of its face, in Zr₃Te₄, Zr₂Te₂ at 0.4 Å, Zr at 0.8 Å, Zr₃ at 2.1 Å"], "other_endings": ["in the same DFT with Zr₅Te₆ ending in Zr₃Te₆, Zr₃Te₄ at 1.8 Å, Zr₂Te₂ at 2.0 Å, Zr at 2.4 Å, which ranks 0.97 J/m² behind: electron barrier 0.28 eV, hole barrier 1.69 eV, dipole −0.45 eV and work of separation 0.43 J/m², with a bare work function of 4.47 eV for Zr₅Te₆ and Zr–S nearest across (its joined cell's furthest atom, of S, moved 0.48 Å; less sure, for the start of a reaction or of mixing)"], "bonding": "shortest distance across 2.43 Å (Zr–S, the film's atom first); contacts within 1.17 times their covalent radii and 0.7 Å of both atoms' shortest: Zr–S 9.4 per nm² at 2.43–2.87 Å", "structure": {"cell_A": [[7.273, 0.0, 0.0], [0.0, 20.572, 0.0], [0.0, 0.0, 50.4]], "symbols": "S S Zr S S Zr S S S S Zr S S Zr S S S S Zr S S Zr S S S S Zr S S Zr S S S S Zr S S Zr S S S S Zr S S Zr S S S S Zr S S Zr S S S S Zr S S Zr S S S S Zr S S Zr S S S S Zr S S Zr S S S S Zr S S Zr S S S S Zr S S Zr S S S S Zr S S Zr S S S S Zr S S Zr S S S S Zr S S Zr S S S S Zr S S Zr S S S S Zr S S Zr S S S S Zr S S Zr S S S S Zr S S Zr S S S S Zr S S Zr S S S S Zr S S Zr S S S S Zr S S Zr S S S S Zr S S Zr S S S S Zr S S Zr S S Zr Zr Zr Te Te Te Te Te Te Zr Zr Zr Te Te Te Te Te Te Zr Zr Zr Zr Zr Zr Te Te Te Te Te Te Zr Zr Zr Zr Zr Zr Te Te Te Te Te Te Zr Zr Zr Te Te Te Te Te Te Zr Zr Zr Zr Zr Zr Te Te Te Te Te Te Zr Zr Zr", "substrate_atoms": 192, "positions_from_the_learned_potential_A": [[0.91, 5.06, 7.01], [0.9, 1.98, 7.01], [2.73, 0.95, 8.58], [2.73, 3.52, 9.49], [0.91, 0.94, 10.45], [0.91, 3.52, 11.36], [2.73, 2.47, 12.92], [2.73, 4.54, 12.94], [0.91, 1.09, 15.96], [0.91, 3.15, 15.98], [2.73, 2.11, 17.54], [2.73, 4.68, 18.43], [0.91, 2.11, 19.41], [0.91, 4.68, 20.3], [2.73, 3.64, 21.86], [2.73, 0.56, 21.88], [0.91, 2.25, 24.9], [0.91, 4.31, 24.92], [2.73, 3.27, 26.48], [2.72, 0.69, 27.39], [0.91, 3.24, 28.33], [0.94, 0.72, 29.27], [2.64, 4.67, 30.82], [2.72, 1.92, 30.82], [0.91, 10.2, 7.01], [0.9, 7.12, 7.01], [2.73, 6.09, 8.58], [2.73, 8.66, 9.49], [0.91, 6.08, 10.45], [0.91, 8.66, 11.36], [2.73, 7.62, 12.92], [2.73, 9.68, 12.94], [0.91, 6.23, 15.96], [0.91, 8.29, 15.98], [2.73, 7.25, 17.54], [2.73, 9.82, 18.43], [0.91, 7.25, 19.41], [0.91, 9.82, 20.3], [2.73, 8.78, 21.86], [2.73, 5.7, 21.88], [0.91, 7.39, 24.9], [0.91, 9.46, 24.92], [2.73, 8.42, 26.48], [2.73, 5.83, 27.36], [0.92, 8.42, 28.37], [0.89, 5.74, 29.16], [4.37, 8.5, 32.38], [2.66, 6.78, 30.71], [0.91, 15.34, 7.01], [0.9, 12.26, 7.01], [2.73, 11.23, 8.58], [2.73, 13.8, 9.49], [0.91, 11.23, 10.45], [0.91, 13.8, 11.36], [2.73, 12.76, 12.92], [2.73, 14.82, 12.94], [0.91, 11.37, 15.96], [0.91, 13.43, 15.98], [2.73, 12.39, 17.54], [2.73, 14.97, 18.43], [0.91, 12.39, 19.41], [0.91, 14.97, 20.3], [2.73, 13.93, 21.86], [2.73, 10.85, 21.88], [0.91, 12.54, 24.9], [0.91, 14.6, 24.92], [2.73, 13.56, 26.48], [2.77, 11.0, 27.36], [0.93, 13.57, 28.4], [0.93, 11.06, 29.12], [2.75, 15.06, 30.92], [2.65, 10.88, 30.95], [0.91, 20.49, 7.01], [0.9, 17.41, 7.01], [2.73, 16.38, 8.58], [2.73, 18.95, 9.49], [0.91, 16.37, 10.45], [0.91, 18.94, 11.36], [2.73, 17.9, 12.92], [2.73, 19.97, 12.94], [0.91, 16.51, 15.96], [0.91, 18.58, 15.98], [2.73, 17.54, 17.54], [2.73, 20.11, 18.43], [0.91, 17.54, 19.41], [0.91, 20.11, 20.3], [2.73, 19.07, 21.86], [2.73, 15.99, 21.88], [0.91, 17.68, 24.9], [0.91, 19.74, 24.92], [2.73, 18.7, 26.48], [2.61, 16.15, 27.48], [0.87, 18.75, 28.39], [0.94, 16.37, 29.6], [2.84, 19.97, 30.7], [3.06, 17.79, 30.59], [4.55, 5.06, 7.01], [4.54, 1.98, 7.01], [6.36, 0.95, 8.58], [6.36, 3.52, 9.49], [4.54, 0.94, 10.45], [4.55, 3.52, 11.36], [6.36, 2.47, 12.92], [6.36, 4.54, 12.94], [4.55, 1.09, 15.96], [4.55, 3.15, 15.98], [6.36, 2.11, 17.54], [6.36, 4.68, 18.43], [4.55, 2.11, 19.41], [4.55, 4.68, 20.3], [6.36, 3.64, 21.86], [6.36, 0.56, 21.88], [4.55, 2.25, 24.9], [4.55, 4.31, 24.92], [6.36, 3.27, 26.48], [6.38, 0.72, 27.42], [4.54, 3.25, 28.34], [4.52, 0.73, 29.24], [6.42, 4.69, 30.89], [6.29, 1.85, 30.87], [4.55, 10.2, 7.01], [4.54, 7.12, 7.01], [6.36, 6.09, 8.58], [6.36, 8.66, 9.49], [4.54, 6.08, 10.45], [4.55, 8.66, 11.36], [6.36, 7.62, 12.92], [6.36, 9.68, 12.94], [4.55, 6.23, 15.96], [4.55, 8.29, 15.98], [6.36, 7.25, 17.54], [6.36, 9.82, 18.43], [4.55, 7.25, 19.41], [4.55, 9.82, 20.3], [6.36, 8.78, 21.86], [6.36, 5.7, 21.88], [4.55, 7.39, 24.9], [4.55, 9.46, 24.92], [6.36, 8.42, 26.48], [6.32, 5.83, 27.37], [4.53, 8.42, 28.41], [4.51, 5.74, 29.22], [6.46, 10.09, 30.82], [6.34, 6.77, 30.72], [4.55, 15.34, 7.01], [4.54, 12.26, 7.01], [6.36, 11.23, 8.58], [6.36, 13.8, 9.49], [4.54, 11.23, 10.45], [4.55, 13.8, 11.36], [6.36, 12.76, 12.92], [6.36, 14.82, 12.94], [4.55, 11.37, 15.96], [4.55, 13.43, 15.98], [6.36, 12.39, 17.54], [6.36, 14.97, 18.43], [4.55, 12.39, 19.41], [4.55, 14.97, 20.3], [6.36, 13.93, 21.86], [6.36, 10.85, 21.88], [4.55, 12.54, 24.9], [4.55, 14.6, 24.92], [6.36, 13.56, 26.48], [6.33, 10.98, 27.34], [4.52, 13.56, 28.38], [4.57, 11.02, 29.21], [6.13, 15.42, 30.96], [6.43, 12.18, 30.66], [4.55, 20.49, 7.01], [4.54, 17.41, 7.01], [6.36, 16.38, 8.58], [6.36, 18.95, 9.49], [4.54, 16.37, 10.45], [4.55, 18.94, 11.36], [6.36, 17.9, 12.92], [6.36, 19.97, 12.94], [4.55, 16.51, 15.96], [4.55, 18.58, 15.98], [6.36, 17.54, 17.54], [6.36, 20.11, 18.43], [4.55, 17.54, 19.41], [4.55, 20.11, 20.3], [6.36, 19.07, 21.86], [6.36, 15.99, 21.88], [4.55, 17.68, 24.9], [4.55, 19.74, 24.92], [6.36, 18.7, 26.48], [6.45, 16.15, 27.53], [4.62, 18.73, 28.31], [4.49, 16.2, 29.17], [6.37, 20.34, 30.82], [0.5, 17.82, 31.88], [2.65, 20.15, 42.72], [6.41, 13.35, 42.68], [6.16, 6.38, 42.69], [0.95, 17.87, 43.39], [4.35, 1.86, 43.39], [4.68, 15.56, 43.34], [0.62, 4.17, 43.34], [0.89, 11.09, 43.3], [4.42, 8.64, 43.3], [6.29, 9.87, 41.53], [2.53, 2.69, 41.42], [2.77, 17.05, 41.4], [0.46, 0.7, 41.34], [4.86, 19.04, 41.34], [1.29, 14.45, 41.3], [4.01, 5.29, 41.29], [0.96, 7.58, 41.3], [4.34, 12.15, 41.29], [6.19, 3.31, 41.18], [6.39, 16.41, 41.17], [2.65, 9.86, 41.0], [2.66, 20.14, 39.7], [6.23, 6.22, 39.56], [6.35, 13.52, 39.55], [4.41, 1.88, 39.29], [0.87, 17.86, 39.29], [4.31, 15.58, 39.26], [0.98, 4.15, 39.26], [4.67, 8.77, 39.25], [0.63, 10.96, 39.25], [2.66, 6.75, 39.05], [2.64, 12.98, 39.06], [6.29, 20.16, 38.95], [2.63, 9.89, 37.44], [6.34, 2.94, 37.29], [6.24, 16.72, 37.31], [0.56, 7.74, 37.44], [4.75, 12.03, 37.43], [4.41, 5.15, 37.43], [0.95, 14.59, 37.44], [1.1, 0.78, 37.36], [4.23, 18.91, 37.38], [6.3, 20.11, 35.66], [2.68, 13.02, 35.69], [2.62, 6.71, 35.71], [0.68, 11.0, 35.45], [4.63, 8.75, 35.69], [1.03, 4.11, 35.38], [4.23, 15.63, 35.33], [0.88, 17.79, 35.36], [4.54, 1.89, 35.1], [6.29, 13.64, 35.56], [6.33, 6.16, 35.51], [2.72, 20.11, 35.14], [2.85, 9.91, 33.64], [6.38, 16.37, 33.37], [6.46, 3.29, 33.25], [4.55, 12.28, 33.55], [0.85, 7.64, 33.54], [4.38, 5.42, 33.59], [0.98, 14.15, 33.5], [4.62, 18.83, 33.42], [0.78, 0.8, 33.54], [2.49, 16.73, 32.84], [2.64, 3.09, 33.04], [6.11, 9.78, 33.41]], "relaxed_positions_A": [[0.91, 5.06, 7.01], [0.9, 1.98, 7.01], [2.73, 0.95, 8.58], [2.73, 3.52, 9.49], [0.91, 0.94, 10.45], [0.91, 3.52, 11.36], [2.73, 2.47, 12.92], [2.73, 4.54, 12.94], [0.91, 1.09, 15.96], [0.91, 3.15, 15.98], [2.73, 2.11, 17.54], [2.73, 4.68, 18.43], [0.91, 2.11, 19.41], [0.91, 4.68, 20.3], [2.73, 3.64, 21.86], [2.73, 0.56, 21.88], [0.91, 2.25, 24.9], [0.91, 4.31, 24.92], [2.73, 3.27, 26.48], [2.72, 0.7, 27.36], [0.91, 3.25, 28.32], [0.95, 0.72, 29.27], [2.63, 4.68, 30.78], [2.74, 1.94, 30.8], [0.91, 10.2, 7.01], [0.9, 7.12, 7.01], [2.73, 6.09, 8.58], [2.73, 8.66, 9.49], [0.91, 6.08, 10.45], [0.91, 8.66, 11.36], [2.73, 7.62, 12.92], [2.73, 9.68, 12.94], [0.91, 6.23, 15.96], [0.91, 8.29, 15.98], [2.73, 7.25, 17.54], [2.73, 9.82, 18.43], [0.91, 7.25, 19.41], [0.91, 9.82, 20.3], [2.73, 8.78, 21.86], [2.73, 5.7, 21.88], [0.91, 7.39, 24.9], [0.91, 9.46, 24.92], [2.73, 8.42, 26.48], [2.75, 5.81, 27.39], [0.97, 8.37, 28.29], [0.88, 5.79, 29.2], [4.21, 9.11, 31.91], [2.72, 6.78, 30.74], [0.91, 15.34, 7.01], [0.9, 12.26, 7.01], [2.73, 11.23, 8.58], [2.73, 13.8, 9.49], [0.91, 11.23, 10.45], [0.91, 13.8, 11.36], [2.73, 12.76, 12.92], [2.73, 14.82, 12.94], [0.91, 11.37, 15.96], [0.91, 13.43, 15.98], [2.73, 12.39, 17.54], [2.73, 14.97, 18.43], [0.91, 12.39, 19.41], [0.91, 14.97, 20.3], [2.73, 13.93, 21.86], [2.73, 10.85, 21.88], [0.91, 12.54, 24.9], [0.91, 14.6, 24.92], [2.73, 13.56, 26.48], [2.82, 10.96, 27.49], [0.89, 13.54, 28.4], [0.85, 10.96, 29.12], [2.7, 15.05, 30.89], [2.44, 11.28, 30.99], [0.91, 20.49, 7.01], [0.9, 17.41, 7.01], [2.73, 16.38, 8.58], [2.73, 18.95, 9.49], [0.91, 16.37, 10.45], [0.91, 18.94, 11.36], [2.73, 17.9, 12.92], [2.73, 19.97, 12.94], [0.91, 16.51, 15.96], [0.91, 18.58, 15.98], [2.73, 17.54, 17.54], [2.73, 20.11, 18.43], [0.91, 17.54, 19.41], [0.91, 20.11, 20.3], [2.73, 19.07, 21.86], [2.73, 15.99, 21.88], [0.91, 17.68, 24.9], [0.91, 19.74, 24.92], [2.73, 18.7, 26.48], [2.57, 16.15, 27.43], [0.88, 18.75, 28.37], [0.93, 16.37, 29.59], [2.83, 19.94, 30.66], [3.05, 17.74, 30.54], [4.55, 5.06, 7.01], [4.54, 1.98, 7.01], [6.36, 0.95, 8.58], [6.36, 3.52, 9.49], [4.54, 0.94, 10.45], [4.55, 3.52, 11.36], [6.36, 2.47, 12.92], [6.36, 4.54, 12.94], [4.55, 1.09, 15.96], [4.55, 3.15, 15.98], [6.36, 2.11, 17.54], [6.36, 4.68, 18.43], [4.55, 2.11, 19.41], [4.55, 4.68, 20.3], [6.36, 3.64, 21.86], [6.36, 0.56, 21.88], [4.55, 2.25, 24.9], [4.55, 4.31, 24.92], [6.36, 3.27, 26.48], [6.38, 0.72, 27.39], [4.54, 3.26, 28.33], [4.52, 0.71, 29.22], [6.4, 4.55, 30.8], [6.3, 1.82, 30.78], [4.55, 10.2, 7.01], [4.54, 7.12, 7.01], [6.36, 6.09, 8.58], [6.36, 8.66, 9.49], [4.54, 6.08, 10.45], [4.55, 8.66, 11.36], [6.36, 7.62, 12.92], [6.36, 9.68, 12.94], [4.55, 6.23, 15.96], [4.55, 8.29, 15.98], [6.36, 7.25, 17.54], [6.36, 9.82, 18.43], [4.55, 7.25, 19.41], [4.55, 9.82, 20.3], [6.36, 8.78, 21.86], [6.36, 5.7, 21.88], [4.55, 7.39, 24.9], [4.55, 9.46, 24.92], [6.36, 8.42, 26.48], [6.34, 5.83, 27.36], [4.51, 8.32, 28.38], [4.58, 5.77, 29.29], [6.69, 9.31, 30.53], [6.47, 7.11, 30.65], [4.55, 15.34, 7.01], [4.54, 12.26, 7.01], [6.36, 11.23, 8.58], [6.36, 13.8, 9.49], [4.54, 11.23, 10.45], [4.55, 13.8, 11.36], [6.36, 12.76, 12.92], [6.36, 14.82, 12.94], [4.55, 11.37, 15.96], [4.55, 13.43, 15.98], [6.36, 12.39, 17.54], [6.36, 14.97, 18.43], [4.55, 12.39, 19.41], [4.55, 14.97, 20.3], [6.36, 13.93, 21.86], [6.36, 10.85, 21.88], [4.55, 12.54, 24.9], [4.55, 14.6, 24.92], [6.36, 13.56, 26.48], [6.2, 10.95, 27.44], [4.52, 13.56, 28.39], [4.56, 10.67, 29.62], [6.09, 15.66, 30.95], [6.31, 11.98, 30.92], [4.55, 20.49, 7.01], [4.54, 17.41, 7.01], [6.36, 16.38, 8.58], [6.36, 18.95, 9.49], [4.54, 16.37, 10.45], [4.55, 18.94, 11.36], [6.36, 17.9, 12.92], [6.36, 19.97, 12.94], [4.55, 16.51, 15.96], [4.55, 18.58, 15.98], [6.36, 17.54, 17.54], [6.36, 20.11, 18.43], [4.55, 17.54, 19.41], [4.55, 20.11, 20.3], [6.36, 19.07, 21.86], [6.36, 15.99, 21.88], [4.55, 17.68, 24.9], [4.55, 19.74, 24.92], [6.36, 18.7, 26.48], [6.45, 16.14, 27.47], [4.61, 18.72, 28.29], [4.49, 16.11, 29.11], [6.38, 20.27, 30.75], [0.55, 17.86, 31.88], [2.63, 20.26, 42.68], [6.39, 13.47, 42.64], [6.14, 6.5, 42.64], [0.93, 17.99, 43.35], [4.33, 1.97, 43.35], [4.65, 15.67, 43.3], [0.6, 4.29, 43.3], [0.87, 11.2, 43.26], [4.39, 8.76, 43.26], [6.27, 9.99, 41.49], [2.51, 2.81, 41.38], [2.74, 17.16, 41.36], [0.44, 0.81, 41.3], [4.83, 19.16, 41.3], [1.26, 14.56, 41.26], [3.99, 5.4, 41.25], [0.94, 7.7, 41.26], [4.32, 12.27, 41.25], [6.17, 3.43, 41.14], [6.36, 16.53, 41.13], [2.63, 9.98, 40.96], [2.63, 20.26, 39.66], [6.21, 6.34, 39.52], [6.33, 13.63, 39.51], [4.39, 1.99, 39.25], [0.85, 17.98, 39.25], [4.29, 15.7, 39.22], [0.96, 4.27, 39.22], [4.65, 8.89, 39.21], [0.61, 11.08, 39.21], [2.64, 6.87, 39.01], [2.62, 13.1, 39.01], [6.26, 20.28, 38.91], [2.62, 10.02, 37.3], [6.28, 3.06, 37.34], [6.24, 16.88, 37.23], [0.57, 7.84, 37.35], [4.7, 12.16, 37.38], [4.46, 5.38, 37.3], [0.89, 14.67, 37.4], [1.06, 0.91, 37.29], [4.2, 19.02, 37.34], [6.3, 20.06, 35.63], [2.59, 13.08, 35.65], [2.64, 6.97, 35.55], [0.54, 11.12, 35.35], [4.66, 8.99, 35.41], [0.88, 4.29, 35.28], [4.2, 15.75, 35.34], [0.98, 17.9, 35.39], [4.57, 1.98, 35.08], [6.26, 13.74, 35.48], [6.29, 6.5, 35.26], [2.7, 20.24, 35.1], [2.75, 10.2, 33.64], [6.41, 16.61, 33.54], [6.43, 3.3, 33.09], [4.45, 12.57, 33.49], [0.83, 7.89, 33.43], [4.34, 5.45, 33.51], [0.91, 14.32, 33.48], [4.57, 18.94, 33.4], [0.74, 0.85, 33.51], [2.49, 16.76, 32.85], [2.57, 3.14, 33.06], [6.15, 10.23, 32.86]], "largest_force_eV_per_A": 0.07}, "notes_on_the_results": {"warnings": ["The Fermi level has reached r²SCAN's own conduction band, whose carriers hold it back, so the barriers are less sure. The edges are read just behind the relaxed atoms.", "The joined cell has rearranged, moving an atom of S in ZrS₃ by 2.0 Å, and another search could end elsewhere.", "The crystals have begun to react or mix, and the values include that. These atoms have lost at least half of their shortest bonds to their own crystal, and are bonded to the other: 6 S of ZrS₃ (from S to Zr)."]}, "run_times": ["structure search with the learned potential PET-MAD and D3 (258 atoms): 487 s on 16 vCPUs (AMD EPYC).", "r²SCAN+rVV10 potentials and edges of a bulk crystal in our DFT code (8 atoms): 8 s on 16 vCPUs (AMD EPYC).", "HSE06 band edges of a bulk crystal in our DFT code (8 atoms): 9 s on 16 vCPUs (AMD EPYC).", "r²SCAN+rVV10 relaxation of a slab in our DFT code, 6 runs (66 to 258 atoms): 126 to 3,886 s each on 16 vCPUs (Intel Xeon).", "r²SCAN+rVV10 single point of a slab in our DFT code, 3 runs (192 to 258 atoms): 148 to 587 s each on 60 vCPUs (AMD EPYC, Intel Xeon).", "r²SCAN+rVV10 single point of a slab in our DFT code, 2 runs (66 atoms): 125 to 171 s each on 16 vCPUs (Intel Xeon)."]}